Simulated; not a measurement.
{"formula": "Ba2NAt", "space_group": "R-3m", "property": "relaxed structure and formation energy", "method": {"name": "r²SCAN+rVV10", "program": "our DFT code", "known_error": "On compounds with a large volume per atom in our tests, it missed measured formation enthalpies by 0.06 eV per atom and volumes by 1.7% on average."}, "notes": ["A learned potential took the relaxation's first steps, and DFT finished it. No distortion of lower symmetry was looked for, except any that an order of spins or orbitals brings, so the crystal may be unstable against one.", "The values with spin–orbit coupling rest on a further run, with no atom moved. All the others leave it out. In our tests on six compounds, our DFT code and VASP differed by 0.01 eV per atom on average in the coupling's effect on the formation energy.", "The hull is built from a list of measured and predicted phases of these elements, in the same method. Most of those were relaxed by a learned potential and then loosely by DFT, which in a few left the potential's cell as it was.", "The formation energy is relative to bcc Ba, N₂ molecules and solid At₂ (a calculated form, as the solid has never been made).", "Nearly all the compounds of At from which the hull is built are copies of like elements' compounds, so a missing competing phase is likelier than usual.", "Spin–orbit coupling, left out unless a result names it, is strong in At. In our r²SCAN tests it raised four astatides' formation energies by 0.2 eV per At atom, lowered KAtF₄'s by as much, and narrowed the astatides' gaps by up to 0.9 eV.", "Astatine has no stable isotope, so this crystal is radioactive.", "The gap in r²SCAN+rVV10 is typically 20 to 30% too narrow, by our tests."], "caution": "Some of these results are doubtful; see the notes after them.", "structure": {"cell": {"a": 4.206, "c": 25.312}, "sites": [["Ba", "6c", 0, 0, 0.2767], ["N", "3a", 0, 0, 0], ["At", "3b", 0, 0, 0.5]], "relaxed_in": "r²SCAN+rVV10", "before_relaxation": {"source": "a guess, made by putting other elements into another crystal's structure, with its cell estimated from like compounds, by learned potentials and a fit to DFT's volumes", "space_group": "R-3m", "cell": {"a": 4.23, "c": 25.523}, "sites": [["Ba", "6c", 0, 0, 0.2775], ["N", "3a", 0, 0, 0], ["At", "3b", 0, 0, 0.5]]}}, "values": {"formation_energy_eV_per_atom": -1.195, "energy_above_hull_meV_per_atom": 0, "band_gap_eV": 1.32, "gap_is_direct": true, "least_direct_gap_eV": 1.32, "density_g_per_cm3": 6.41, "volume_Å3_per_atom": 32.32, "magnetic_order": "none", "formation_energy_with_spin_orbit_eV_per_atom": -1.141, "band_gap_with_spin_orbit_eV": 1.31, "least_direct_gap_with_spin_orbit_eV": 1.31, "dimensions_of_bonding": 3, "is_polar": false, "nearest_neighbours_Å": {"Ba–N": 2.82, "Ba–At": 3.7}, "neighbours": {"Ba": "3 N at 2.82 Å and 3 At at 3.70 Å [BaN₃At₃ octahedron, angles 69 to 96°]", "N": "6 Ba at 2.82 Å", "At": "6 Ba at 3.70 Å"}, "shortest_distances_of_other_pairs_Å": {"Ba–Ba": 3.76}, "lowest_mixture_of_other_formulas": [{"formula": "Ba3NAt3", "space_group": "C2/m", "share_of_atoms": 0.538, "formation_energy_eV_per_atom": -1.541, "structure_is_by_analogy": true}, {"formula": "Ba12N7", "space_group": "P2/m", "share_of_atoms": 0.365, "formation_energy_eV_per_atom": -0.672, "structure_is_from": "our own calculations"}, {"formula": "Ba2N2At", "space_group": "C2/c", "share_of_atoms": 0.096, "formation_energy_eV_per_atom": -1.158, "structure_is_by_analogy": true}], "energy_above_that_mixture_meV_per_atom": -8}, "notes_on_the_results": {"notes": ["Through its 3 N, Ba shares edges with 3 Ba, and corners with 9 Ba (Ba–N–Ba 96 to 180°). That count leaves out At.", "Another structure of this formula, one built by analogy with a form of Ca₂NI, in space group P6_3/mmc, lies 1 meV per atom above the crystal, which counts as a tie, and has nearly the same volume.", "The relaxed crystal is itself among the listed phases, one built by analogy with a form of Ba₂NBr.", "No moments survive from a start with parallel spins.", "The band gap is direct, at the zone-boundary point k = (0, 0.5, 1). Here k is in the reciprocal axes of the conventional cell."]}, "run_times": {"relaxation_and_ground_state": ["The learned potential PET-MAD, first guess at the structure, which DFT may not use (4 atoms): 12 s on 4 vCPUs (AMD EPYC).", "Our DFT code, r²SCAN+rVV10 single point, 3 runs (4 atoms): from 7 s (50 k-points) to 17 s (100 k-points, spin-polarised) on 4 vCPUs (AMD EPYC), summing to 36 s.", "Our DFT code, r²SCAN+rVV10 relaxation (4 atoms, 100 k-points, 8 steps): 34 s on 4 vCPUs (AMD EPYC).", "Our DFT code, r²SCAN+rVV10 single point with band energies, 2 runs (4 atoms, 100 k-points): 8 s (bands at 5 k-points) and 10 s (bands at 50 k-points) on 4 vCPUs (AMD EPYC).", "Our DFT code, r²SCAN+rVV10+SOC single point with band energies (4 atoms, 50 k-points, bands at 9 k-points): 25 s on 4 vCPUs (AMD EPYC).", "Together these used 8.3 vCPU-minutes."]}}